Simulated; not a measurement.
{"material": "I-42m Cu₂CdSnTe₄(001) on Fm-3m PbSe(100)", "family": "junctions of semiconductors and insulators", "design": {"substrate": "PbSe", "film": "Cu2CdSnTe4", "fit": 1}, "method": "One abrupt interface between two stoichiometric slabs in vacuum, at 0 K, with the film strained to the substrate. Indices are on the axes of each space group's standard setting. Each crystal was relaxed beforehand in r²SCAN+rVV10 in VASP. The learned potential PET-MAD ranked its faces and endings, and with D3 chose the arrangement, and but for magnetic metals and some other magnets set the film's thinning and inner displacements and each slab's far face, which DFT holds as they are. r²SCAN+rVV10 in our DFT code (PAW, 480 eV, dipole correction) relaxed up to 6 Å on each side of the interface, and the same atoms of each slab alone, for up to three pairs of endings. The values are those of the pair with the highest work of separation less the cost of its two cuts, which is the potential's less what the bare slabs gain in DFT. Band edges are those of the unstrained bulk crystals in HSE06, plus any spin–orbit shift, lined up by the atoms' potentials in each slab's middle, and followed to the interface along any field there. The spin–orbit shifts of PbSe and Cu₂CdSnTe₄ are HSE06's own, on that build. They're how far the whole zone's edges move, against the mean potential, when the coupling is turned on.", "check_against_measurements": {"summary": "The valence offsets were compared with published measurements on 103 pairs, whatever face was measured, and the conduction offsets on 40, many of them derived from measured gaps. They were 0.91 and 0.93 eV off (root mean square). Half of the valence offsets were within 0.38 eV, but 19 missed by over 1 eV, and the worst by 3.9 eV. Sorted afterwards, those with a face that is said to be made neutral by a partly filled plane, or with a warning of a field, did no better than predicting no change, and those with a gap of over 6 eV were about 1.2 eV off. The work and the dipole are unchecked. About a fifth of the library was added after this comparison: most of its magnets, ordered alloys and semimetals, every crystal of over 24 atoms, and those with Pr, Nd or a noble gas.", "properties": {"valence offset": {"bar": "missed, with a mean error in a change of 0.92 eV, against a bar of 0.35 and 1.76 for predicting no change", "least_change_taken_as_resolved": "0.95 eV"}, "conduction offset": {"bar": "missed, with a mean error in a change of 0.70 eV, against a bar of 0.35 and 1.42 for predicting no change", "least_change_taken_as_resolved": "0.95 eV"}}}, "known_limit": "Our DFT code often warns that a k-mesh, which is shifted off Γ, lacks the crystal's symmetry. For 107 bulk crystals with that warning, the HSE06 gaps were within 0.1 eV of VASP's. Its effect on the slabs is untested.", "warnings": ["Nothing tests how far the two crystals would react in time, or whether this interface could be grown. Other faces, endings or oxygen contents can give very different values."], "caution": "Some of these results are doubtful; see the notes after them.", "substrate": {"formula": "PbSe", "space_group": "Fm-3m", "lattice_lengths_A": [6.145, 6.145, 6.145], "face": "(100)", "cells_in_the_ending": 1, "outer_planes_before_relaxing": "PbSe, PbSe at 3.1 Å", "on_the_relaxed_bare_face": "each element's outermost atom lies at a depth of 0.0 Å for Se and 0.1 Å for Pb", "hse06_gap_eV": 0.15, "r2scan_rvv10_gap_without_spin_orbit_coupling_eV": 0.57, "spin_orbit_coupling_included": true, "bare_ionisation_energy_eV": 4.52, "bare_electron_affinity_eV": 4.36}, "film": {"formula": "Cu2CdSnTe4", "space_group": "I-42m", "lattice_lengths_A": [6.214, 6.214, 12.35], "face": "(001)", "cells_in_the_ending": 1, "outer_planes_before_relaxing": "Cu, Te₂ at 1.3 Å (the cut goes through a plane of Cu₂, and leaves it partly filled, with Cu)", "on_the_relaxed_bare_face": "each element's outermost atom lies at a depth of 0.0 Å for Te, 0.0 Å for Cu, 1.7 Å for Cd and 1.8 Å for Sn", "note": "The lattice lengths are the unstrained crystal's, and the bare levels the strained film's.", "hse06_gap_eV": 0.45, "r2scan_rvv10_gap_without_spin_orbit_coupling_eV": 0.17, "spin_orbit_coupling_included": true, "bare_ionisation_energy_eV": 4.78, "bare_electron_affinity_eV": 4.33}, "fit": "1 cell of Cu₂CdSnTe₄(001) on 2 of PbSe(100), with [100] along [001], in 37.8 Å² and 64 atoms; the film is strained by −1.1% and −1.1% in the plane and +1.5% along its normal", "values": {"valence_offset_eV": 0.21, "conduction_offset_eV": 0.5, "work_of_separation_J_per_m2": 0.51, "shortest_distance_across_A": 2.42, "interface_dipole_eV": 0.47, "alignment": "a broken gap (type III), with the lower conduction edge in PbSe and the higher valence edge in Cu₂CdSnTe₄"}, "standard_errors": {}, "definitions": {"valence_offset_eV": "The film's valence edge less the substrate's.", "conduction_offset_eV": "The film's conduction edge less the substrate's.", "work_of_separation_J_per_m2": "The energy to part the interface into two relaxed slabs, with the film still strained.", "shortest_distance_across_A": "The shortest distance between an atom of the substrate and one of the film.", "interface_dipole_eV": "How far joining raises the film's levels against the substrate's, from where a common vacuum level puts them."}, "search": ["the learned potential PET-MAD, with D3's dispersion, relaxed 32 placings, and has a work of separation of 0.49 J/m² for this one", "PbSe ends, before relaxing and in one cell of its face, in PbSe, PbSe at 3.1 Å", "Cu₂CdSnTe₄ ends, before relaxing and in one cell of its face, in Cu, Te₂ at 1.3 Å (the cut goes through a plane of Cu₂, and leaves it partly filled, with Cu)"], "other_endings": [], "bonding": "shortest distance across 2.42 Å (Cu–Se, the film's atom first); contacts within 1.17 times their covalent radii and 0.7 Å of both atoms' shortest: Cu–Se 2.6 per nm² at 2.42 Å", "structure": {"cell_A": [[4.345, 4.345, 0.0], [-4.345, 4.345, 0.0], [0.0, 0.0, 60.48]], "symbols": "Pb Se Pb Se Pb Se Pb Se Pb Se Pb Se Pb Se Pb Se Pb Se Pb Se Pb Se Pb Se Pb Se Pb Se Pb Se Pb Se Cu Te Te Cd Sn Te Te Cu Cu Te Te Cd Sn Te Te Cu Cu Te Te Cd Sn Te Te Cu Cu Te Te Cd Sn Te Te Cu", "substrate_atoms": 32, "positions_from_the_learned_potential_A": [[2.17, 2.17, 6.77], [-0.0, 8.68, 6.75], [4.34, 4.34, 9.65], [2.17, 2.17, 9.65], [2.17, 2.17, 12.86], [0.0, 0.0, 12.86], [0.0, 0.0, 15.93], [2.17, 2.17, 15.93], [2.17, 2.17, 19.0], [0.0, 0.0, 19.0], [0.0, 0.0, 22.07], [2.17, 2.17, 22.07], [2.15, 2.18, 25.27], [4.33, 4.34, 25.16], [-4.31, 4.33, 28.16], [2.12, 2.18, 28.17], [2.17, 6.52, 6.77], [-0.0, 4.34, 6.75], [-0.0, 4.34, 9.65], [2.17, 6.51, 9.65], [-2.17, 2.17, 12.86], [0.0, 4.35, 12.86], [0.0, 4.35, 15.93], [-2.17, 2.17, 15.93], [-2.17, 2.17, 19.0], [0.0, 4.35, 19.0], [0.0, 4.35, 22.07], [-2.17, 2.17, 22.07], [2.2, 6.48, 25.17], [-0.02, 4.34, 25.19], [-0.06, 4.42, 28.18], [2.15, 6.44, 28.27], [-0.71, 6.33, 53.71], [1.71, 6.26, 53.73], [1.22, 2.05, 53.73], [-2.88, 4.16, 52.01], [1.46, 4.16, 51.93], [3.63, 4.16, 50.17], [-0.71, 4.17, 50.18], [-0.71, 1.99, 48.82], [-0.72, 6.34, 48.83], [1.46, 1.98, 47.46], [1.46, 6.35, 47.46], [1.47, 4.16, 45.69], [-2.88, 4.16, 45.69], [-0.72, 4.17, 43.91], [3.65, 4.16, 43.91], [-0.71, 6.34, 42.55], [-0.72, 1.99, 42.56], [1.46, 6.32, 41.19], [1.46, 2.0, 41.19], [-2.88, 4.16, 39.42], [1.47, 4.16, 39.42], [3.62, 4.17, 37.64], [-0.69, 4.16, 37.64], [-0.71, 1.99, 36.28], [-0.72, 6.34, 36.29], [1.46, 2.0, 34.93], [1.46, 6.36, 34.92], [1.43, 4.18, 33.14], [-2.92, 4.2, 33.17], [-0.76, 4.18, 31.42], [3.65, 3.9, 31.4], [-1.18, 1.85, 30.49]], "relaxed_positions_A": [[2.17, 2.17, 6.77], [-0.0, 8.68, 6.75], [4.34, 4.34, 9.65], [2.17, 2.17, 9.65], [2.17, 2.17, 12.86], [0.0, 0.0, 12.86], [0.0, 0.0, 15.93], [2.17, 2.17, 15.93], [2.17, 2.17, 19.0], [0.0, 0.0, 19.0], [0.0, 0.0, 22.07], [2.17, 2.17, 22.07], [2.15, 2.18, 25.25], [4.34, 4.32, 25.15], [-4.29, 4.34, 28.14], [2.12, 2.17, 28.19], [2.17, 6.52, 6.77], [-0.0, 4.34, 6.75], [-0.0, 4.34, 9.65], [2.17, 6.51, 9.65], [-2.17, 2.17, 12.86], [0.0, 4.35, 12.86], [0.0, 4.35, 15.93], [-2.17, 2.17, 15.93], [-2.17, 2.17, 19.0], [0.0, 4.35, 19.0], [0.0, 4.35, 22.07], [-2.17, 2.17, 22.07], [2.2, 6.5, 25.13], [-0.04, 4.34, 25.2], [-0.02, 4.39, 28.16], [2.18, 6.45, 28.29], [-0.71, 6.34, 53.72], [1.71, 6.27, 53.73], [1.22, 2.06, 53.73], [-2.88, 4.16, 52.01], [1.46, 4.16, 51.93], [3.63, 4.16, 50.18], [-0.71, 4.18, 50.18], [-0.71, 2.0, 48.82], [-0.72, 6.34, 48.83], [1.46, 1.98, 47.46], [1.46, 6.36, 47.47], [1.47, 4.17, 45.69], [-2.88, 4.17, 45.69], [-0.72, 4.18, 43.91], [3.65, 4.17, 43.91], [-0.71, 6.34, 42.55], [-0.72, 2.0, 42.56], [1.46, 6.33, 41.19], [1.46, 2.01, 41.2], [-2.88, 4.17, 39.42], [1.47, 4.17, 39.42], [3.62, 4.18, 37.64], [-0.69, 4.17, 37.64], [-0.71, 2.0, 36.28], [-0.72, 6.34, 36.29], [1.46, 2.0, 34.95], [1.46, 6.37, 34.93], [1.43, 4.18, 33.16], [-2.93, 4.2, 33.17], [-0.77, 4.19, 31.43], [3.63, 3.93, 31.39], [-1.2, 1.88, 30.49]], "largest_force_eV_per_A": 0.057}, "notes_on_the_results": {"warnings": ["Spin–orbit coupling may close or invert PbSe's gap, so its edges may be out by a few tenths of an eV.", "Cu₂CdSnTe₄'s bare levels, and so the dipole, are those of its partly filled plane, and may be far from a real surface's. So may the line-up, where the crystals hardly bond.", "The gap is broken only by edges that were corrected afterwards, with no charge allowed to follow.", "Alone, the slab of Cu₂CdSnTe₄ has rearranged, moving an atom of Cu by 1.4 Å. Its bare levels are that slab's, and the work is measured against it.", "The comparison with measurements had no search of the whole zone, and took every spin–orbit shift from r²SCAN, so it doesn't test how the edges of PbSe and Cu₂CdSnTe₄ are found here."]}, "run_times": ["structure search with the learned potential PET-MAD and D3 (64 atoms): 90 s on 16 vCPUs (AMD EPYC).", "r²SCAN+rVV10 potentials and edges of a bulk crystal in our DFT code, 2 runs (2 to 8 atoms): 4 to 8 s each on 16 vCPUs (AMD EPYC).", "HSE06 band edges of a bulk crystal in our DFT code, 2 runs (2 to 8 atoms): 6 to 22 s each on 16 vCPUs (AMD EPYC, Intel Xeon).", "r²SCAN+rVV10 relaxation of a slab in our DFT code, 3 runs (32 to 64 atoms): 49 to 183 s each on 16 vCPUs (AMD EPYC, Intel Xeon).", "r²SCAN+rVV10 single point of a slab in our DFT code, 3 runs (32 to 64 atoms): 15 to 95 s each on 16 vCPUs (AMD EPYC, Intel Xeon).", "HSE06 band edges of PbSe, at listed points and over the zone, in our DFT code (2 atoms): 9 s on 16 vCPUs (Intel Xeon).", "HSE06 band edges of PbSe over the zone, without and with spin–orbit coupling, each started from r²SCAN, in our DFT code (2 atoms): 41 s on 16 vCPUs (Intel Xeon).", "HSE06 band edges of Cu₂CdSnTe₄, at listed points and over the zone, in our DFT code (8 atoms): 31 s on 16 vCPUs (AMD EPYC).", "HSE06 band edges of Cu₂CdSnTe₄ over the zone, without and with spin–orbit coupling, each started from r²SCAN, in our DFT code (8 atoms): 123 s on 16 vCPUs (Intel Xeon)."]}